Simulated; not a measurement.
{"formula": "Al2Sn2S5", "space_group": "Pna2_1", "property": "effective masses", "method": {"name": "r²SCAN without spin–orbit coupling or phonons, as the bare bands' conductivity masses, averaged over each edge's carriers at 300 K", "program": "The DFT code and BoltzTraP2 26.3.1", "known_error": "In our tests against HSE06 with spin–orbit coupling, r²SCAN's mean masses were 8% off for the electrons of 12 semiconductors and 13% off for the holes of nine, which were mostly too light."}, "notes": ["A carrier's mass is the harmonic mean over directions.", "The distance to the next band is the least at one k-point, among the states within 0.1 eV of the edge.", "Spin–orbit coupling on its heavy atoms can change the masses markedly.", "Coordinates of k are in the reciprocal axes of the conventional cell.", "The remaining notes are on the crystal's structure and ground state.", "The gap in r²SCAN is typically 20 to 30% too narrow, by our tests."], "values": {"electron_mass_mₑ": 0.71, "electron_masses_by_direction_mₑ": {"along b": 0.47, "along c": 0.54, "along a": 4.2}, "electron_density_of_states_mass_mₑ": 2.2, "effective_density_of_conduction_states_at_300_K_per_cm3": 8e+19, "conduction_bottom_at": "near k = (0.33, 0.33, 0)", "distance_to_the_next_conduction_band_eV": 0.0, "hole_mass_mₑ": 0.75, "hole_masses_by_direction_mₑ": {"along c": 0.33, "along a": 2.0, "along b": 2.2}, "hole_density_of_states_mass_mₑ": 1.6, "effective_density_of_valence_states_at_300_K_per_cm3": 4.9e+19, "valence_top_at": "near k = (0, 0.2, 0)", "distance_to_the_next_valence_band_eV": 0.01}, "structure": {"cell": {"a": 12.573, "b": 6.327, "c": 10.958}, "sites": [["Al", "4a", 0.1815, 0.1502, 0], ["Al", "4a", 0.2321, 0.6463, 0.1668], ["Sn", "4a", 0.0157, 0.4496, 0.5245], ["Sn", "4a", 0.039, 0.0475, 0.298], ["S", "4a", 0.0084, 0.1409, 0.0586], ["S", "4a", 0.0634, 0.6456, 0.2419], ["S", "4a", 0.172, 0.986, 0.8151], ["S", "4a", 0.2133, 0.4847, 0.6381], ["S", "4a", 0.2269, 0.4893, 0.9837]], "relaxed_in": "r²SCAN", "starting_structure": "a guess, made by putting other elements into another crystal's structure, and relaxing or resizing it with learned potentials"}, "ground_state": {"method": "r²SCAN", "program": "dft", "energy_above_hull_meV_per_atom": 0, "magnetic_order": "none"}, "run_times": {"this_property": ["r²SCAN single point with band energies, 6 runs (36 atoms, 12 k-points): from 23 s (bands at 18 k-points) to 6.6 min (bands at 320 k-points) on 16 vCPUs, summing to 17 min.", "r²SCAN single point with band energies (36 atoms, 12 k-points, bands at 2 k-points): 49 s on 4 vCPUs (AMD EPYC).", "BoltzTraP2, band interpolation and Boltzmann transport (36 atoms, 8 bands, 592 irreducible k-points): 7 s on 4 vCPUs (AMD EPYC).", "Together these used 4.7 vCPU-hours."]}}